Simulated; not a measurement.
{"formula": "Sm3MgAlS7", "space_group": "P6_3", "property": "effective masses", "method": {"name": "r²SCAN without spin–orbit coupling or phonons, as the bare bands' conductivity masses, averaged over each edge's carriers at 300 K", "program": "Our DFT code and BoltzTraP2 26.3.1", "known_error": "We have no test with 4f electrons in the core, and in our tests against HSE06 with spin–orbit coupling, r²SCAN's mean masses were 8% off for the electrons of 12 semiconductors and 13% off for the holes of nine, which were mostly too light."}, "notes": ["A carrier's mass is the harmonic mean over directions.", "The distance to the next band is the least at one k-point, among the states within 0.1 eV of the edge.", "Real 4f levels, which are left out, can lie within the gap, and then take the place of a band edge.", "Spin–orbit coupling splits a degenerate valence top, and can make the holes' density-of-states mass lighter.", "Coordinates of k are in the reciprocal axes of the conventional cell.", "The remaining notes are on the crystal's structure and ground state.", "Sm is calculated as trivalent, with its 4f electrons held in the core, so their moment and levels are left out. Its PAW file is pslibrary's, regenerated with an added f projector that was set by agreement with VASP.", "Sm's empty 4f level may really lie below the conduction band, and narrow the gap.", "The gap in r²SCAN is usually too narrow, unless a real 4f level lies inside it."], "caution": "Some of these results are doubtful; see the notes after them.", "values": {"electron_mass_mₑ": 1.7, "electron_masses_by_direction_mₑ": {"in the ab plane": 2.9, "along c": 0.91}, "electron_density_of_states_mass_mₑ": 3.9, "effective_density_of_conduction_states_at_300_K_per_cm3": 2e+20, "conduction_bottom_at": "near k = (0.31, 0.34, 0.43)", "distance_to_the_next_conduction_band_eV": 0.0, "hole_mass_mₑ": 1.1, "hole_masses_by_direction_mₑ": {"in the ab plane": 0.95, "along c": 1.6}, "hole_density_of_states_mass_mₑ": 1.6, "effective_density_of_valence_states_at_300_K_per_cm3": 5.1e+19, "valence_top_at": "Γ", "distance_to_the_next_valence_band_eV": 0.0}, "structure": {"cell": {"a": 9.863, "c": 6.184}, "sites": [["Sm", "6c", 0.1512, 0.3794, 0], ["Mg", "2a", 0, 0, 0.3191], ["Al", "2b", "1/3", "2/3", 0.4223], ["S", "2b", "1/3", "2/3", 0.7833], ["S", "6c", 0.0956, 0.5739, 0.2715], ["S", "6c", 0.1003, 0.24, 0.5791]], "relaxed_in": "r²SCAN", "starting_structure": "a guess, made by putting other elements into another crystal's structure, and relaxing or resizing it with learned potentials"}, "ground_state": {"method": "r²SCAN", "program": "our DFT code", "energy_above_hull_meV_per_atom": 2, "magnetic_order_without_4f_moments": "none"}, "notes_on_the_results": {"notes": ["Two bands meet at the valence top, to within 5 meV.", "A check of the slopes at some points suggests that the interpolation makes the electrons about 8% too light."]}, "run_times": {"this_property": ["Our DFT code, r²SCAN single point with band energies, 6 runs (24 atoms, 36 k-points): from 25 s (bands at 20 k-points) to 99 s (bands at 320 k-points) on 16 vCPUs (Intel Xeon), summing to 6.3 min.", "Our DFT code, r²SCAN single point with band energies (24 atoms, 36 k-points, bands at 2 k-points): 25 s on 4 vCPUs (Intel Xeon).", "BoltzTraP2, band interpolation and Boltzmann transport (24 atoms, 10 bands, 648 irreducible k-points): 22 s on 4 vCPUs (AMD EPYC).", "Together these used 1.7 vCPU-hours."]}}